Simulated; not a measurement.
{"title": "Ordered monolayers of R–CH=CH₂ (R = octadecyl) on Si(111), with one H on each top Si atom", "method": "Plane-wave PAW DFT in VASP 6.6.1, at 0 K with no vibrations. rev-vdW-DF2 relaxed the structures, and r²SCAN+rVV10, optB88-vdW and BEEF-vdW are single points on those. The three vdW-DFs use VASP's recommended PAW datasets at 500 eV, and r²SCAN+rVV10 harder ones at 600 eV. The single points have real-space projectors, a dipole correction and on a metal a finer mesh of k-points than the relaxations. Smearing is Gaussian, of 0.15 eV on a metal and otherwise 0.03, and energies are extrapolated to none. At each density, rigid molecules with extended chains were packed from random starts, the learned potential PET-MAD-S with D3 relaxed and varied the best of those, and DFT relaxed the lowest few. The free molecule is the lowest of up to four conformers, with its chain extended. Where a layer seemed to lie too high it had a further start, which was built from a like layer with another tail or on a like face, or came from a longer search on the potential.", "known_errors": "This kind of calculation missed our marks against measured monolayers, each of which was compared at its measured density, or else at the one with the lowest energy per molecule. For 33 layers the change of work function was off by 0.5 to 0.6 eV (69 to 87%, by the functional), mostly too negative, which is about as poor as guessing one value. Only 8 of those were measured from a clean face, and there rev-vdW-DF2 was off by 0.4 eV (56%). The tilts of 22 were off by 23° (109%), mostly too large. The thicknesses of 13 were off by 18%, and the densities of 18 by 19%, both mostly too small. The energies are unchecked. A second, harder search of 55 random layers found a packing over 0.1 eV lower for 3 of them, by up to 0.3 eV (16%). It moved their changes of work function, which depend strongly on the packing, by about 0.14 eV (12%) on average, and by up to 1.6 eV. Finer k-points moved 16 layers' energies by at most 0.02 eV (0.3% on average). The layer is a perfect crystal with at most three molecules in its cell, on a flat face. So small a cell can space the heads unevenly, which overstates a layer's crowding. A real layer has disordered chains, domains and pinholes, and may rebuild the face, as thiolates do on Cu, Ag and Au by binding adatoms. The search started from the stated form of the head, with acidic protons free to move, so another form may be lower. No barrier to forming the layer, or to its falling apart, was calculated. The energies leave out the entropy that a gas loses on binding, and any solvent, so they don't by themselves say which density forms. ", "face": {"name": "Si(111), with one H on each top Si atom", "made": "The slab was cut from the bulk crystal, with 3 bilayers and an H-capped back. The lowest bilayer and its H are held. It keeps the lattice constants of r²SCAN+rVV10, and was relaxed again in each layer's own cell."}, "molecule": {"formula": "C₂₀H₄₀", "smiles": "C=CCCCCCCCCCCCCCCCCCC", "R": "octadecyl"}, "equation": "Si–H* + R–CH=CH₂ → Si–CH₂CH₂R*", "notation": "* marks what is on the face, and a negative energy is downhill from the clean face and the gas. A tilt is from the face's normal, and the thickness runs from the clean face's highest atom to each molecule's highest, both other than H, and is averaged over the cell's molecules. The change of work function is that of the vacuum level over the face, against that under the slab. It leaves out band bending.", "layers": [{"molecules_per_nm²": 5.21, "area_per_molecule_Å²": 19.2, "molecules_in_the_cell": 2, "k_points": "2×5", "energy_of_the_equation_per_molecule_eV": {"rev-vdW-DF2": -2.84, "r²SCAN+rVV10": -2.99, "optB88-vdW": -3.5, "BEEF-vdW": -1.93}, "energy_per_area_in_rev-vdW-DF2_eV_per_nm²": -14.8, "change_of_work_function_eV": {"rev-vdW-DF2": -0.94, "r²SCAN+rVV10": -0.94, "optB88-vdW": -0.94, "BEEF-vdW": -0.94}, "tilt_of_each_tail_degrees": [31, 31], "thickness_Å": 22.5, "gauche_bonds_within_the_cell's_tails": 0, "each_molecule's_bonds_to_the_face_Å": ["C–Si 1.92", "C–Si 1.93"], "packings_relaxed_with_the_potential": 80, "DFT's_other_packings_above_it_eV_per_molecule": [0.02, 0.07, 1.0]}, {"molecules_per_nm²": 3.91, "area_per_molecule_Å²": 25.6, "molecules_in_the_cell": 2, "k_points": "3×3", "energy_of_the_equation_per_molecule_eV": {"rev-vdW-DF2": -2.88, "r²SCAN+rVV10": -2.99, "optB88-vdW": -3.51, "BEEF-vdW": -2.05}, "energy_per_area_in_rev-vdW-DF2_eV_per_nm²": -11.2, "change_of_work_function_eV": {"rev-vdW-DF2": -0.75, "r²SCAN+rVV10": -0.75, "optB88-vdW": -0.75, "BEEF-vdW": -0.75}, "tilt_of_each_tail_degrees": [50, 50], "thickness_Å": 17.6, "gauche_bonds_within_the_cell's_tails": 0, "each_molecule's_bonds_to_the_face_Å": ["C–Si 1.92", "C–Si 1.92"], "packings_relaxed_with_the_potential": 80, "DFT's_other_packings_above_it_eV_per_molecule": [0.06, 0.09]}, {"molecules_per_nm²": 3.13, "area_per_molecule_Å²": 32.0, "molecules_in_the_cell": 2, "k_points": "2×3", "energy_of_the_equation_per_molecule_eV": {"rev-vdW-DF2": -2.79, "r²SCAN+rVV10": -2.87, "optB88-vdW": -3.41, "BEEF-vdW": -2.24}, "energy_per_area_in_rev-vdW-DF2_eV_per_nm²": -8.7, "change_of_work_function_eV": {"rev-vdW-DF2": -0.68, "r²SCAN+rVV10": -0.68, "optB88-vdW": -0.68, "BEEF-vdW": -0.68}, "tilt_of_each_tail_degrees": [58, 58], "thickness_Å": 15.3, "gauche_bonds_within_the_cell's_tails": 0, "each_molecule's_bonds_to_the_face_Å": ["C–Si 1.93", "C–Si 1.91"], "packings_relaxed_with_the_potential": 80, "DFT's_other_packings_above_it_eV_per_molecule": [0.07, 0.19]}], "between_the_densities": {"molecules_per_nm²_with_the_lowest_energy_per_molecule": {"rev-vdW-DF2": 3.91, "r²SCAN+rVV10": 3.91, "optB88-vdW": 3.91, "BEEF-vdW": 3.13}, "one_density_is_within_0.05_eV_of_the_lowest_in_every_method": false, "energy_of_each_added_molecule_eV": {"from 3.13 to 3.91 per nm²": {"rev-vdW-DF2": -3.2, "r²SCAN+rVV10": -3.5, "optB88-vdW": -3.9, "BEEF-vdW": -1.3}, "from 3.91 to 5.21 per nm²": {"rev-vdW-DF2": -2.7, "r²SCAN+rVV10": -3.0, "optB88-vdW": -3.5, "BEEF-vdW": -1.6}}, "note": "An added molecule's energy is a small difference between two layers, which magnifies their errors several times."}, "structure_of_one_layer": {"molecules_per_nm²": 3.91, "cell_Å": [[7.687, 0.0, 0.0], [3.844, 6.657, 0.0], [0.0, 0.0, 54.0]], "atoms_Å": ["Si 5.77 1.11 2.50 held", "H 5.77 1.11 1.00 held", "Si 3.84 0.00 3.28 held", "Si 0.01 -0.01 5.63", "Si 9.61 5.55 6.39", "Si 5.75 5.56 8.84", "Si 3.80 4.46 9.61", "Si 7.69 4.44 2.50 held", "H 7.69 4.44 1.00 held", "Si 5.77 3.33 3.28 held", "Si 1.93 3.32 5.63", "Si 7.69 2.22 6.39", "Si 3.82 2.24 8.84", "Si 1.88 1.14 9.61", "Si 1.92 1.11 2.50 held", "H 1.92 1.11 1.00 held", "Si 0.00 0.00 3.28 held", "Si 3.83 0.00 5.64", "Si 5.76 5.55 6.46", "Si 9.61 5.54 8.73", "Si 7.70 4.42 9.51", "H 7.83 4.36 11.01", "Si 3.84 4.44 2.50 held", "H 3.84 4.44 1.00 held", "Si 1.92 3.33 3.28 held", "Si 5.76 3.33 5.64", "Si 3.84 2.22 6.46", "Si 7.69 2.21 8.73", "Si 5.78 1.10 9.51", "H 5.91 1.03 11.01", "C 1.79 1.13 11.53", "C 3.13 0.68 12.12", "C 3.13 0.25 13.59", "C 4.43 -0.47 13.94", "C 4.51 -1.02 15.36", "C 5.73 -1.91 15.59", "C 5.81 -2.49 17.00", "C 7.00 -3.42 17.21", "C 7.07 -3.99 18.63", "C 8.26 -4.92 18.86", "C 8.32 -5.48 20.28", "C 9.50 -6.42 20.51", "C 9.56 -6.98 21.94", "C 10.74 -7.92 22.17", "C 10.80 -8.48 23.59", "C 11.97 -9.43 23.83", "C 12.02 -9.99 25.25", "C 13.18 -10.95 25.50", "C 13.22 -11.51 26.92", "C 14.37 -12.49 27.15", "H 0.98 0.44 11.82", "H 1.49 2.13 11.90", "H 3.88 1.48 11.99", "H 3.52 -0.17 11.53", "H 2.28 -0.43 13.77", "H 2.97 1.12 14.26", "H 4.57 -1.31 13.22", "H 5.29 0.21 13.76", "H 3.59 -1.60 15.58", "H 4.51 -0.19 16.09", "H 5.72 -2.73 14.85", "H 6.65 -1.33 15.37", "H 4.87 -3.03 17.22", "H 5.85 -1.66 17.73", "H 6.95 -4.25 16.48", "H 7.94 -2.88 16.99", "H 6.13 -4.53 18.85", "H 7.11 -3.15 19.36", "H 9.20 -4.38 18.64", "H 8.22 -5.75 18.14", "H 7.38 -6.01 20.51", "H 8.37 -4.64 21.01", "H 9.45 -7.26 19.79", "H 10.45 -5.89 20.29", "H 9.62 -6.14 22.66", "H 8.62 -7.50 22.16", "H 10.68 -8.76 21.45", "H 11.69 -7.40 21.94", "H 9.85 -9.00 23.82", "H 10.86 -7.64 24.31", "H 12.92 -8.91 23.60", "H 11.91 -10.27 23.11", "H 11.06 -10.50 25.48", "H 12.08 -9.15 25.97", "H 14.13 -10.44 25.27", "H 13.11 -11.79 24.78", "H 12.25 -12.00 27.14", "H 13.30 -10.67 27.64", "H 14.31 -13.33 26.43", "H 15.34 -12.00 27.01", "H 14.34 -12.92 28.16", "C 3.71 4.46 11.53", "C 5.05 4.01 12.12", "C 5.05 3.57 13.59", "C 6.36 2.86 13.94", "C 6.43 2.31 15.36", "C 7.65 1.42 15.59", "C 7.73 0.84 17.00", "C 8.92 -0.09 17.21", "C 8.99 -0.66 18.63", "C 10.18 -1.59 18.86", "C 10.24 -2.15 20.28", "C 11.42 -3.09 20.52", "C 11.48 -3.65 21.94", "C 12.66 -4.59 22.17", "C 12.72 -5.15 23.59", "C 13.89 -6.10 23.83", "C 13.94 -6.66 25.25", "C 15.10 -7.62 25.50", "C 15.14 -8.18 26.92", "C 16.29 -9.16 27.15", "H 2.90 3.77 11.82", "H 3.41 5.46 11.90", "H 5.80 4.81 11.99", "H 5.44 3.16 11.53", "H 4.20 2.89 13.77", "H 4.89 4.44 14.26", "H 6.49 2.02 13.23", "H 7.21 3.54 13.76", "H 5.51 1.73 15.58", "H 6.43 3.15 16.09", "H 7.64 0.60 14.85", "H 8.57 2.00 15.37", "H 6.79 0.30 17.22", "H 7.78 1.67 17.73", "H 8.88 -0.92 16.48", "H 9.86 0.45 16.99", "H 8.05 -1.20 18.85", "H 9.04 0.18 19.36", "H 11.12 -1.05 18.64", "H 10.14 -2.42 18.14", "H 9.30 -2.68 20.51", "H 10.29 -1.31 21.01", "H 11.37 -3.93 19.79", "H 12.37 -2.56 20.29", "H 11.54 -2.81 22.66", "H 10.54 -4.18 22.16", "H 12.60 -5.43 21.45", "H 13.61 -4.07 21.94", "H 11.77 -5.67 23.82", "H 12.78 -4.31 24.31", "H 14.84 -5.58 23.61", "H 13.83 -6.94 23.11", "H 12.98 -7.17 25.48", "H 14.00 -5.82 25.97", "H 16.06 -7.11 25.27", "H 15.03 -8.46 24.78", "H 14.17 -8.67 27.14", "H 15.22 -7.34 27.64", "H 16.23 -10.00 26.43", "H 17.26 -8.67 27.01", "H 16.26 -9.59 28.16"]}, "run_times": ["rev-vdW-DF2 relaxation of a molecule in VASP, with the learned potential PET-MAD-S choosing the steps, 2 runs (60 atoms): 548 to 688 s each on 32 vCPUs (AMD EPYC).", "single points of a molecule in VASP, in rev-vdW-DF2, optB88-vdW, BEEF-vdW (60 atoms): 480 s on 32 vCPUs (AMD EPYC).", "single points of a molecule in VASP, in r²SCAN+rVV10 (60 atoms): 526 s on 32 vCPUs (Intel Xeon).", "search over packings with the learned potential PET-MAD-S and D3, 3 runs (144 to 160 atoms): 1,101 to 1,752 s each on 32 vCPUs (AMD EPYC, Intel Xeon).", "rev-vdW-DF2 relaxation in VASP, with the learned potential PET-MAD-S choosing the steps, 10 runs (144 to 160 atoms): 339 to 9,363 s each on 32 vCPUs (AMD EPYC, Intel Xeon).", "rev-vdW-DF2 relaxation in VASP, with the learned potential PET-MAD-S choosing the steps, 8 runs (24 to 40 atoms): 120 to 545 s each on 16 vCPUs (AMD EPYC, Intel Xeon).", "single points in VASP, in rev-vdW-DF2, optB88-vdW, BEEF-vdW, 3 runs (144 to 160 atoms): 631 to 814 s each on 32 vCPUs (AMD EPYC, Intel Xeon).", "single points in VASP, in r²SCAN+rVV10, 6 runs (24 to 160 atoms): 255 to 2,664 s each on 32 vCPUs (AMD EPYC, Intel Xeon).", "single points in VASP, in rev-vdW-DF2, with spin, 3 runs (144 to 160 atoms): 620 to 1,002 s each on 32 vCPUs (AMD EPYC, Intel Xeon).", "single points in VASP, in rev-vdW-DF2, optB88-vdW, BEEF-vdW, 3 runs (24 to 40 atoms): 410 to 480 s each on 16 vCPUs (AMD EPYC, Intel Xeon)."]}